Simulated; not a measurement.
{"series": "Adsorption of trimethylsilyl compounds, Me3SiX, on fluorinated rutile TiO₂(110), with 5.2 terminal F and 5.2 bridging F per nm²", "what_changes": "the group X", "about": "These values are gathered from the members' own records, and the series may have further members that aren't given here. A pair of members is compared in the methods that have both. The methods disagree on it if two put it in opposite orders, each by more than any stated margin, and it's otherwise too close to tell if one is within that margin. Signs are counted likewise. A percentage is null where the mean size is within the margin. Agreement between methods doesn't show that they're right.", "quantities": [{"quantity": "adsorption energy, in eV", "methods_and_checks": ["Plane-wave PAW DFT, with one adsorbate in a periodic slab's cell. A learned potential proposed the poses, r²SCAN+rVV10 relaxed the best, and the other functionals took its lowest structure, which they relaxed again on metals and left as it was elsewhere, so another form may be lower in them. Each value is for the lowest structure found in which the adsorbate stays whole, counted from the clean slab and the free adsorbate, and is negative for binding. A member that reacted in every start, or in effect in its lowest structure, is missing. Reactions weren't searched for and no barrier was calculated, so a member with no remark on a lower product may be only metastable too. Members can also differ in their cell, as each one's coverage shows, and unlike surfaces in their slab's thickness and in how fully they're ended."], "members": [{"member": "SiHMe3", "note": "0.9 per nm²; no bond to the surface; counted from a metastable form of the clean slab; the search also met a lower product of a reaction, at -3.32 eV in r²SCAN+rVV10; that product may have a partly filled band, so its energy may depend more than usual on the coverage; its class is unchecked against measurements; its own record has a doubt", "r²SCAN+rVV10": -0.34, "rev-vdW-DF2": -0.27, "RPBE-D3": -0.36, "HSE06-D3": -0.44, "ωB97M-V": -0.36}, {"member": "SiMe4", "note": "0.9 per nm²; no bond to the surface; counted from a metastable form of the clean slab; its class is unchecked against measurements", "r²SCAN+rVV10": -0.36, "rev-vdW-DF2": -0.28, "RPBE-D3": -0.38, "HSE06-D3": -0.46, "ωB97M-V": -0.38}, {"member": "SiMe3Cl", "note": "0.9 per nm²; no bond to the surface; counted from a metastable form of the clean slab; its class is unchecked against measurements", "r²SCAN+rVV10": -0.38, "rev-vdW-DF2": -0.3, "RPBE-D3": -0.37, "HSE06-D3": -0.49, "ωB97M-V": -0.41}, {"member": "SiMe3(NMe2)", "note": "0.9 per nm²; no bond to the surface; counted from a metastable form of the clean slab; its class is unchecked against measurements; its own record has a doubt", "r²SCAN+rVV10": -1.0, "rev-vdW-DF2": -0.9, "RPBE-D3": -0.97, "HSE06-D3": -0.71}, {"member": "SiMe3(NHSiMe3)", "note": "0.9 per nm²; no bond to the surface; counted from a metastable form of the clean slab; the search also met a lower product of a reaction, at -2.27 eV in r²SCAN+rVV10; that product may have a partly filled band, so its energy may depend more than usual on the coverage; its class is unchecked against measurements; its own record has a doubt", "r²SCAN+rVV10": -0.75, "rev-vdW-DF2": -0.71, "RPBE-D3": -0.84, "HSE06-D3": -0.7}], "agreement": {"margin": 0.05, "all methods": {"on_each_member's_sign": {"agree": 5, "disagree": 0}, "on_each_pair's_order": {"agree": 6, "disagree": 0, "too_close_to_tell": 4}}, "rev-vdW-DF2 against r²SCAN+rVV10": {"on_each_member's_sign": {"agree": 5, "disagree": 0}, "on_each_pair's_order": {"agree": 7, "disagree": 0, "too_close_to_tell": 3}, "mean_difference": 0.074, "mean_absolute_difference_as_percent_of_the_mean_size": 13.1, "mean_absolute_difference_in_changes_between_members_as_percent_of_their_mean_size": 7.6}, "RPBE-D3 against r²SCAN+rVV10": {"on_each_member's_sign": {"agree": 5, "disagree": 0}, "on_each_pair's_order": {"agree": 7, "disagree": 0, "too_close_to_tell": 3}, "mean_difference": -0.018, "mean_absolute_difference_as_percent_of_the_mean_size": 6.0, "mean_absolute_difference_in_changes_between_members_as_percent_of_their_mean_size": 15.8}, "HSE06-D3 against r²SCAN+rVV10": {"on_each_member's_sign": {"agree": 5, "disagree": 0}, "on_each_pair's_order": {"agree": 6, "disagree": 0, "too_close_to_tell": 4}, "mean_difference": 0.006, "mean_absolute_difference_as_percent_of_the_mean_size": 23.0, "mean_absolute_difference_in_changes_between_members_as_percent_of_their_mean_size": 55.6}, "ωB97M-V against r²SCAN+rVV10": {"on_each_member's_sign": {"agree": 3, "disagree": 0}, "on_each_pair's_order": {"agree": 0, "disagree": 0, "too_close_to_tell": 3}, "mean_difference": -0.0233, "mean_absolute_difference_as_percent_of_the_mean_size": 6.5, "mean_absolute_difference_in_changes_between_members_as_percent_of_their_mean_size": null}}}]}